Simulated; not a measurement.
{"formula": "Ta15W", "space_group": "Pm-3m", "property": "plasma frequency and Fermi velocity", "method": {"name": "r²SCAN", "program": "The DFT code and BoltzTraP2 26.3.1", "known_error": "In our tests on 28 metals, its plasma frequencies missed the measured ones by 13% in the median and were mostly too high, most of all in the magnets Fe and FeSn, at 1.7 and 2.6 times the measured."}, "notes": ["BoltzTraP2 interpolated the bands from 489 irreducible k-points. The sums over the Fermi surface are at 300 K, without spin–orbit coupling. The plasma frequency is Drude's, unscreened. All electrons are taken to have one mean free path λ, which isn't calculated. Correlations that make electrons heavier are left out."], "values": {"plasma_frequency_eV": 7.85, "rms_fermi_velocity_1e5_m_per_s": 6.03, "resistivity_times_mean_free_path_1e-16_ohm_m2": 5.05}, "structure": {"cell": {"a": 6.59}, "sites": [["Ta", "1a", 0, 0, 0], ["Ta", "3c", 0, 0.5, 0.5], ["Ta", "3d", 0.5, 0, 0], ["Ta", "8g", 0.2528, 0.2528, 0.2528], ["W", "1b", 0.5, 0.5, 0.5]], "relaxed_in": "r²SCAN", "starting_structure": "a guess, made by putting other elements into another crystal's structure, and relaxing or resizing it with learned potentials"}, "ground_state": {"method": "r²SCAN", "program": "dft", "energy_above_hull_meV_per_atom": 13, "magnetic_order": "none"}, "notes_on_the_results": {"notes": ["On their own k-mesh, these sums have 1.16 states per eV and atom at the Fermi level."]}, "run_times": {"this_property": ["r²SCAN single point with band energies (16 atoms, 256 k-points, bands at 19 k-points): 22 s on 4 vCPUs (AMD EPYC).", "r²SCAN single point with band energies, 8 runs (16 atoms, 256 k-points): from 10 s (bands at 40 k-points) to 41 s (bands at 320 k-points) on 16 vCPUs (AMD EPYC), summing to 3.8 min.", "BoltzTraP2, band interpolation and Boltzmann transport, 5 runs (16 atoms, 18 bands): from 10 s (85 irreducible k-points) to 19 s (489 irreducible k-points) on 4 vCPUs (AMD EPYC), summing to 63 s.", "Together these used 66 vCPU-minutes."]}}